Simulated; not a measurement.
{"property": "local vibrational modes of a defect", "host": "polar orthorhombic HfO₂", "formula": "HfO2", "defect": "C on a site of O paired with C on a site of O", "symbol": "C_O–C_O", "charge": "+1", "space_group_of_the_host": "Pca2_1", "series": ["Local modes of C on a site of O paired with another defect, in polar orthorhombic HfO₂", "Local modes of C_O–C_O in polar orthorhombic HfO₂, by charge", "Local modes of C_O–C_O(+1) across hosts"], "method": "Every value is calculated by DFT, and not measured, in the plane-wave PAW program VASP 6.6.1, and is in the meta-GGA r²SCAN unless it's under another method's name. The cell has 96 sites, on the lattice of r²SCAN in our DFT code, with one mean-value k-point, a cutoff of 500 eV and the PAW files C_GW_new, Hf_sv_GW and O_GW_new. Its charge has a uniform background, and its forces no correction for that. Each run began with a rough one in PBEsol, from neutral atoms, whose mismatch in charge can set off a BRMIX warning there. The form and spin that it starts from were the lowest at this charge in HSE06, in a search of many sites, shapes and spins in our DFT code, on an earlier build, in which this charge is stable for some Fermi levels. That leaves out states whose carrier spreads into the host's bands. Such a search misses a lower form in about 4% of cases. r²SCAN relaxed that start, and moved each light atom (C#2 and C#1) by ±0.02 Å along three axes. The other force constants began as the perfect supercell's in r²SCAN, with guessed springs for new bonds. Those that a local mode needs were then calculated, by further moves along it, until at least 95% of it lay along calculated moves. That analysis is by our own code. To compare methods, the screened hybrid HSE06 and the GGAs PBEsol and RPBE were each set to relax the defect in that cell, and to move it there along the highest of those modes, up to three (only the highest of a degenerate set), allowing for a small change in their shape. All keep that one lattice. Each method's own would change its values. There is no dispersion term, spin–orbit coupling, temperature or zero-point expansion of the lattice.", "lab_check": "For modes of heavier atoms, r²SCAN passed a check against 45 measured lines in semiconductors, with none in an oxide. It found no mode for one. Its harmonic values of the rest were 2.0% off on average and 9% at worst, and its changes between defects in one host were 8% off, with the right sign in 269 of the 270 that were over 3%. HSE06 was about 2% off, and PBEsol and RPBE 3 to 4% too low. Over both H and heavier atoms, 45 isotope shifts were 4.6% off. Most of the measured lines were read in abstracts, reviews and tables, and no mode in a gap of the host's bands was among them.", "known_error": "In 95 defects in oxides, nitrides and other crystals with wide gaps, a cell of about twice this size changed local modes by 0.5% on average and 2.6% at most, but for one that relaxed otherwise. A 2×2×2 k-mesh changed those of about 120 defects by 0.2% on average and 3% at most. Harder PAW files at 950 eV changed 115 defects' modes by 0.5% on average and 7% at most. Moving every atom changed three defects' by at most 0.2%. A mode near a band's edge can count as local in one cell and not in another, and one can be missed if it's weakly localised, above all in a gap, or if it lies mostly on a displaced neighbour. Under 1,000 cm⁻¹ HSE06's values, which come from its forces, are now and then rough. ", "definitions": "A local mode here lies outside the perfect crystal's phonon bands (over 1% above their top, or in a gap and 2.5% clear of them), and has at least 30% of its kinetic energy on the light atoms and their neighbours. The defect's other atoms may have modes of their own, which are given apart, and only where they were calculated and lie over 2% above the bands. The point group is that of the atoms within about 3 Å of the defect, to 0.05 Å. Modes that it makes degenerate are given as one, at their mean, since the cell's shape and its k-points can split them, and can lower the point group too. Wavenumbers are harmonic unless they're called anharmonic, and are for each element's commonest isotope. Whether a mode shows in infrared absorption or Raman scattering isn't calculated. A light atom's force constants and own wavenumbers are with every other atom held, along its three principal axes, and aren't lines of a spectrum. Its quartiles are those of the wavenumbers among which its kinetic energy along that axis is shared once all atoms move. Inside the host's bands these are rough, since they rest mostly on the perfect crystal's force constants, and are no sharp lines. A small v is a vacancy.", "notes": ["In the search this charge was stable over less than 0.15 eV of Fermi levels in HSE06, so it may not occur in equilibrium."], "structure_in_r²SCAN": {"shape": "One C lies 0.47 Å from a 4-fold site of O, with 1 C at 1.31 Å, 4 Hf at 2.23 to 2.54 Å and 5 O at 2.70 to 2.88 Å. One C lies 0.79 Å from a 4-fold site of O, with 1 C at 1.31 Å, 4 Hf at 2.26 to 2.86 Å and 5 O at 2.61 to 2.85 Å. Those two atoms are 1.31 Å apart. Of the host's other atoms, these have drawn together: Hf–O from 3.25 to 2.51 Å.", "point_group": "C1", "atoms_Å": {"C#1": "0.000 0.000 0.000", "C#2": "-0.197 -0.111 -1.292", "Hf#3": "1.720 -1.184 -0.786", "Hf#4": "-1.462 1.649 -0.575", "Hf#5": "1.155 1.330 1.683", "Hf#6": "-1.503 -0.955 -3.259", "Hf#7": "-1.544 -1.029 1.742", "O#8": "0.491 2.397 -1.512", "O#9": "-2.017 -1.981 -1.500", "O#10": "-2.622 0.340 0.524", "O#11": "-0.600 2.384 1.150", "O#12": "-2.782 0.412 -2.029", "O#13": "0.651 -2.768 -1.488", "Hf#14": "1.160 1.475 -3.243"}, "largest_force_left_eV/Å": 0.006}, "electrons_in_r²SCAN": {"net_spin_μB": 1, "moments_in_the_atoms'_spheres_μB": {"C#1": 0.17, "C#2": 0.11, "Hf#3": 0.14, "Hf#4": 0.12}, "least_gap_within_one_spin_at_the_k_point_eV": 1.49, "energies_of_other_net_spins_above_it_unrelaxed_eV": {"3 μB": 3.31}}, "top_of_the_host's_phonon_bands_in_r²SCAN": "786 cm⁻¹, from the force constants of a perfect cell of 144 sites. Those lack the long-range field of the longest longitudinal optical waves, which may lie higher, or in a gap. Without that field a gap among the optical bands can also close, and a mode in it then isn't listed.", "local_modes": [{"r²SCAN_wavenumber_cm⁻¹": 1582, "degeneracy": 1, "lies": "101% above the host's phonon bands", "motion": "It mainly stretches C#2–C#1.", "shares_of_its_kinetic_energy": {"C#1": 0.5, "C#2": 0.5}, "moves_for_a_longest_of_1": {"C#1": "0.14 0.10 0.99", "C#2": "-0.16 -0.09 -0.98"}, "changes_of_bonds_with_those_moves": {"C#1–C#2": 1.99, "C#2–Hf#3": 0.31, "C#2–Hf#4": 0.29, "C#2–Hf#6": -0.88, "C#2–O#9": -0.25, "C#2–O#12": -0.4, "C#2–O#13": -0.11, "C#2–Hf#14": -0.54, "C#1–Hf#3": 0.3, "C#1–Hf#4": 0.27, "C#1–Hf#5": -0.8, "C#1–Hf#7": -0.55, "C#1–O#11": -0.48}, "isotopes_in_r²SCAN": [{"change": "¹³C in place of ¹²C at C#2 and C#1", "wavenumber_cm⁻¹": 1520, "shift_cm⁻¹": -62.2}], "by_method_cm⁻¹": {"r²SCAN": 1582, "HSE06": 1627, "PBEsol": 1552, "RPBE": 1547}, "methods'_range_as_%_of_their_mean": 5.1}], "light_atoms_in_r²SCAN": [{"atom": "C#2", "neighbours_Å": {"C#1": 1.312, "Hf#3": 2.255, "Hf#4": 2.283, "Hf#6": 2.507, "O#8": 2.61, "O#9": 2.618, "O#12": 2.738, "O#13": 2.797, "Hf#14": 2.857}, "principal_axes": [{"axis": "0.17 0.09 0.98", "force_constant_eV/Å²": 57.4, "own_wavenumber_cm⁻¹": 1141, "quartiles_cm⁻¹": [300, 730, 1580]}, {"axis": "0.78 -0.63 -0.08", "force_constant_eV/Å²": 16.7, "own_wavenumber_cm⁻¹": 614, "quartiles_cm⁻¹": [600, 620, 650]}, {"axis": "0.61 0.77 -0.18", "force_constant_eV/Å²": 6.12, "own_wavenumber_cm⁻¹": 372, "quartiles_cm⁻¹": [310, 350, 410]}]}, {"atom": "C#1", "neighbours_Å": {"C#2": 1.312, "Hf#3": 2.231, "Hf#4": 2.278, "Hf#5": 2.437, "Hf#7": 2.545, "O#10": 2.695, "O#11": 2.714}, "principal_axes": [{"axis": "0.12 0.12 0.98", "force_constant_eV/Å²": 57.9, "own_wavenumber_cm⁻¹": 1145, "quartiles_cm⁻¹": [300, 1580, 1580]}, {"axis": "0.78 -0.62 -0.02", "force_constant_eV/Å²": 19.9, "own_wavenumber_cm⁻¹": 671, "quartiles_cm⁻¹": [650, 680, 730]}, {"axis": "-0.61 -0.78 0.17", "force_constant_eV/Å²": 6.28, "own_wavenumber_cm⁻¹": 377, "quartiles_cm⁻¹": [280, 360, 410]}]}], "bonds_by_method_Å": {"C#1–C#2": {"r²SCAN": 1.312, "HSE06": 1.307, "PBEsol": 1.32, "RPBE": 1.323}}, "host_crystal": {"primitive_cell_Å": ["0.0000 5.0301 0.0000", "0.0000 0.0000 5.0588", "5.2461 0.0000 0.0000"], "supercell_matrices": {"96 sites": [[0, 0, 2], [1, 2, 0], [-2, 0, 1]]}}, "run_times": ["r²SCAN relaxation, force constants and local modes, in VASP, in the small cell (96 atoms): 4,222 s on 32 vCPUs (AMD EPYC).", "HSE06 relaxation and displacements, in VASP, in the small cell (96 atoms): 6,337 s on 32 vCPUs (Intel Xeon).", "PBEsol relaxation and displacements, in VASP, in the small cell (96 atoms): 3,380 s on 32 vCPUs (AMD EPYC).", "RPBE relaxation and displacements, in VASP, in the small cell (96 atoms): 1,201 s on 32 vCPUs (Intel Xeon).", "r²SCAN single point at another spin, in VASP, in the small cell (96 atoms): 162 s on 32 vCPUs (AMD EPYC)."]}